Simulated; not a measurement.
{"series": "Wet etching by OH⁻, with 3 further water molecules: In(OH)₂(H₂O) bound to an element of group V", "what_changes": "the group that leaves", "about": "These values are gathered from the members' own records, and the series may have further members that aren't given here. A pair of members is compared in the methods that have both. The methods disagree on it if two put it in opposite orders, each by more than any stated margin, and it's otherwise too close to tell if one is within that margin. Signs are counted likewise. A percentage is null where the mean size is within the margin. Agreement between methods doesn't show that they're right.", "quantities": [{"quantity": "the free-energy barrier at 25 °C, in kJ/mol, as the largest rise from the separate reactants, their complex or an intermediate", "methods_and_checks": ["Each cluster is a free molecule, whose name gives the bond that breaks after a dash, or as atoms 1 and 2 of its SMILES, and one step's rate isn't a film's etch rate. The functionals' values are def2-TZVPD single points by PySCF 2.15.1, in SMD water unless another continuum is named, on B3LYP-D4's structures, which a learned potential proposed, and with B3LYP-D4's vibrations. Any CCSD(T) is Psi4 1.11's DLPNO, with MP2's correction to the basis limit and ωB97M-V's solvation. The separate reactants are the cluster alone, and the etchant with its waters, each at 1 mol/L but for water, which is pure. Every method's barrier is along the path whose top is the lowest found by ωB97M-V, though it may start from a minimum beside that path, and every method's highest free energy is on that same path, which needn't be the lowest by the other methods. These calculations missed their check against measurements. ωB97M-V's barriers are 13 kJ/mol (17%) off on average for molecules in water, and order 49 of 53 clearly different pairs rightly, but its differences are about as far off as the measured ones are large. Against films' etch rates it's 27 kJ/mol (30%) off for Si, Ge and their compounds, and 44 (54%) too low for metals' oxides. It orders only 24 of 35 clear pairs of films rightly, and wrongly makes nitride faster than silica in dilute HF, and Ge slower than Si in H₂O₂.", "A metal starts with at most four neighbours here, fewer than it has in many solids, and so may react far more easily than its film. Its levels include its uptake of water, which is taken to be fast, so they aren't like for like with a nonmetal's. It can take up only the case's own few waters, which it shares with any second metal, so it may still have too few.", "Water's own path also runs in such a bath, so a barrier above water's doesn't mean that this etchant slows the step."], "members": [{"member": "In(OH)₂(H₂O)–NH₂", "note": "Hydrolysis. The cluster's form has NH₃(In) and OH(In) in place of the named form's NH₂(In) and OH₂(In), since none was found that is clearly lower by ωB97M-V.", "ωB97M-V": 27.9, "PBE0-D3(BJ)": 24.9, "r²SCAN-D4": 31.1, "LC-ωPBE-D3(BJ)": 27.7, "ωB97M-V in C-PCM": 23.2}, {"member": "In(OH)₂(H₂O)–PH₂", "note": "Hydrolysis.", "ωB97M-V": 103.9, "PBE0-D3(BJ)": 111.6, "r²SCAN-D4": 100.2, "LC-ωPBE-D3(BJ)": 108.4, "CCSD(T)": 108.5, "ωB97M-V in C-PCM": 108.3}, {"member": "In(OH)₂(H₂O)–AsH₂", "note": "Hydrolysis.", "ωB97M-V": 110.5, "PBE0-D3(BJ)": 115.8, "r²SCAN-D4": 99.4, "LC-ωPBE-D3(BJ)": 107.7, "CCSD(T)": 113.6, "ωB97M-V in C-PCM": 110.3}, {"member": "In(OH)₂(H₂O)–SbH₂", "note": "Hydrolysis.", "ωB97M-V": 124.1, "PBE0-D3(BJ)": 131.0, "r²SCAN-D4": 114.9, "LC-ωPBE-D3(BJ)": 120.9, "ωB97M-V in C-PCM": 119.8}], "agreement": {"margin": 4.0, "all methods": {"on_each_member's_sign": {"agree": 4, "disagree": 0}, "on_each_pair's_order": {"agree": 5, "disagree": 0, "too_close_to_tell": 1}}, "PBE0-D3(BJ) against ωB97M-V": {"on_each_member's_sign": {"agree": 4, "disagree": 0}, "on_each_pair's_order": {"agree": 6, "disagree": 0}, "mean_difference": 4.22, "mean_absolute_difference_as_percent_of_the_mean_size": 6.2, "mean_absolute_difference_in_changes_between_members_as_percent_of_their_mean_size": 11.4}, "r²SCAN-D4 against ωB97M-V": {"on_each_member's_sign": {"agree": 4, "disagree": 0}, "on_each_pair's_order": {"agree": 5, "disagree": 0, "too_close_to_tell": 1}, "mean_difference": -5.2, "mean_absolute_difference_as_percent_of_the_mean_size": 7.4, "mean_absolute_difference_in_changes_between_members_as_percent_of_their_mean_size": 16.4}, "LC-ωPBE-D3(BJ) against ωB97M-V": {"on_each_member's_sign": {"agree": 4, "disagree": 0}, "on_each_pair's_order": {"agree": 5, "disagree": 0, "too_close_to_tell": 1}, "mean_difference": -0.425, "mean_absolute_difference_as_percent_of_the_mean_size": 2.9, "mean_absolute_difference_in_changes_between_members_as_percent_of_their_mean_size": 8.7}, "ωB97M-V in C-PCM against ωB97M-V": {"on_each_member's_sign": {"agree": 4, "disagree": 0}, "on_each_pair's_order": {"agree": 5, "disagree": 0, "too_close_to_tell": 1}, "mean_difference": -1.2, "mean_absolute_difference_as_percent_of_the_mean_size": 3.7, "mean_absolute_difference_in_changes_between_members_as_percent_of_their_mean_size": 10.6}, "CCSD(T) against ωB97M-V": {"on_each_member's_sign": {"agree": 2, "disagree": 0}, "on_each_pair's_order": {"agree": 1, "disagree": 0}, "mean_difference": 3.85, "mean_absolute_difference_as_percent_of_the_mean_size": 3.6, "mean_absolute_difference_in_changes_between_members_as_percent_of_their_mean_size": 22.7}}}, {"quantity": "the path's highest free energy above the separate reactants at 25 °C, in kJ/mol", "methods_and_checks": ["Each cluster is a free molecule, whose name gives the bond that breaks after a dash, or as atoms 1 and 2 of its SMILES, and one step's rate isn't a film's etch rate. The functionals' values are def2-TZVPD single points by PySCF 2.15.1, in SMD water unless another continuum is named, on B3LYP-D4's structures, which a learned potential proposed, and with B3LYP-D4's vibrations. Any CCSD(T) is Psi4 1.11's DLPNO, with MP2's correction to the basis limit and ωB97M-V's solvation. The separate reactants are the cluster alone, and the etchant with its waters, each at 1 mol/L but for water, which is pure. Every method's barrier is along the path whose top is the lowest found by ωB97M-V, though it may start from a minimum beside that path, and every method's highest free energy is on that same path, which needn't be the lowest by the other methods. These calculations missed their check against measurements. ωB97M-V's barriers are 13 kJ/mol (17%) off on average for molecules in water, and order 49 of 53 clearly different pairs rightly, but its differences are about as far off as the measured ones are large. Against films' etch rates it's 27 kJ/mol (30%) off for Si, Ge and their compounds, and 44 (54%) too low for metals' oxides. It orders only 24 of 35 clear pairs of films rightly, and wrongly makes nitride faster than silica in dilute HF, and Ge slower than Si in H₂O₂.", "A metal starts with at most four neighbours here, fewer than it has in many solids, and so may react far more easily than its film. Its levels include its uptake of water, which is taken to be fast, so they aren't like for like with a nonmetal's. It can take up only the case's own few waters, which it shares with any second metal, so it may still have too few.", "Water's own path also runs in such a bath, so a barrier above water's doesn't mean that this etchant slows the step."], "members": [{"member": "In(OH)₂(H₂O)–NH₂", "ωB97M-V": 3.8, "PBE0-D3(BJ)": 8.3, "r²SCAN-D4": 0.7, "LC-ωPBE-D3(BJ)": 13.5, "ωB97M-V in C-PCM": -14.0}, {"member": "In(OH)₂(H₂O)–PH₂", "ωB97M-V": 67.0, "PBE0-D3(BJ)": 72.7, "r²SCAN-D4": 57.5, "LC-ωPBE-D3(BJ)": 75.4, "CCSD(T)": 70.1, "ωB97M-V in C-PCM": 49.3}, {"member": "In(OH)₂(H₂O)–AsH₂", "ωB97M-V": 74.5, "PBE0-D3(BJ)": 77.6, "r²SCAN-D4": 57.1, "LC-ωPBE-D3(BJ)": 75.0, "CCSD(T)": 76.7, "ωB97M-V in C-PCM": 50.0}, {"member": "In(OH)₂(H₂O)–SbH₂", "ωB97M-V": 90.3, "PBE0-D3(BJ)": 94.9, "r²SCAN-D4": 74.7, "LC-ωPBE-D3(BJ)": 90.3, "ωB97M-V in C-PCM": 60.9}], "agreement": {"margin": 4.0, "all methods": {"on_each_member's_sign": {"agree": 3, "disagree": 1}, "on_each_pair's_order": {"agree": 5, "disagree": 0, "too_close_to_tell": 1}}, "PBE0-D3(BJ) against ωB97M-V": {"on_each_member's_sign": {"agree": 3, "disagree": 0, "too_close_to_tell": 1}, "on_each_pair's_order": {"agree": 6, "disagree": 0}, "mean_difference": 4.48, "mean_absolute_difference_as_percent_of_the_mean_size": 7.6, "mean_absolute_difference_in_changes_between_members_as_percent_of_their_mean_size": 3.0}, "r²SCAN-D4 against ωB97M-V": {"on_each_member's_sign": {"agree": 3, "disagree": 0, "too_close_to_tell": 1}, "on_each_pair's_order": {"agree": 5, "disagree": 0, "too_close_to_tell": 1}, "mean_difference": -11.4, "mean_absolute_difference_as_percent_of_the_mean_size": 19.4, "mean_absolute_difference_in_changes_between_members_as_percent_of_their_mean_size": 18.4}, "LC-ωPBE-D3(BJ) against ωB97M-V": {"on_each_member's_sign": {"agree": 3, "disagree": 0, "too_close_to_tell": 1}, "on_each_pair's_order": {"agree": 5, "disagree": 0, "too_close_to_tell": 1}, "mean_difference": 4.65, "mean_absolute_difference_as_percent_of_the_mean_size": 7.9, "mean_absolute_difference_in_changes_between_members_as_percent_of_their_mean_size": 13.9}, "ωB97M-V in C-PCM against ωB97M-V": {"on_each_member's_sign": {"agree": 3, "disagree": 0, "too_close_to_tell": 1}, "on_each_pair's_order": {"agree": 5, "disagree": 0, "too_close_to_tell": 1}, "mean_difference": -22.4, "mean_absolute_difference_as_percent_of_the_mean_size": 37.9, "mean_absolute_difference_in_changes_between_members_as_percent_of_their_mean_size": 15.7}, "CCSD(T) against ωB97M-V": {"on_each_member's_sign": {"agree": 2, "disagree": 0}, "on_each_pair's_order": {"agree": 1, "disagree": 0}, "mean_difference": 2.65, "mean_absolute_difference_as_percent_of_the_mean_size": 3.7, "mean_absolute_difference_in_changes_between_members_as_percent_of_their_mean_size": 12.0}}}]}